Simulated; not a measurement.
{"material": "R-3m GeSb₂Te₄(0001) on I4₁/a CaZnF₄(001)", "family": "junctions of semiconductors and insulators", "design": {"substrate": "CaZnF4", "film": "GeSb2Te4", "fit": 1}, "method": "One abrupt interface between two stoichiometric slabs in vacuum, at 0 K, with the film strained to the substrate. Indices are on the axes of each space group's standard setting. Each crystal was relaxed beforehand in r²SCAN+rVV10 in VASP. The learned potential PET-MAD ranked its faces and endings, and with D3 chose the arrangement, and but for magnetic metals and some other magnets set the film's thinning and inner displacements and each slab's far face, which DFT holds as they are. r²SCAN+rVV10 in our DFT code (PAW, 480 eV, dipole correction) relaxed up to 6 Å on each side of the interface, and the same atoms of each slab alone, for up to three pairs of endings. The values are those of the pair with the highest work of separation less the cost of its two cuts, which is the potential's less what the bare slabs gain in DFT. Band edges are those of the unstrained bulk crystals in HSE06, plus any spin–orbit shift, lined up by the atoms' potentials in each slab's middle, and followed to the interface along any field there. The spin–orbit shifts of GeSb₂Te₄ are HSE06's own, on that build. They're how far the whole zone's edges move, against the mean potential, when the coupling is turned on. The spin–orbit shifts of CaZnF₄ are from r²SCAN in VASP.", "check_against_measurements": {"summary": "The valence offsets were compared with published measurements on 103 pairs, whatever face was measured, and the conduction offsets on 40, many of them derived from measured gaps. They were 0.91 and 0.93 eV off (root mean square). Half of the valence offsets were within 0.38 eV, but 19 missed by over 1 eV, and the worst by 3.9 eV. Sorted afterwards, those with a face that is said to be made neutral by a partly filled plane, or with a warning of a field, did no better than predicting no change, and those with a gap of over 6 eV were about 1.2 eV off. The work and the dipole are unchecked. About a fifth of the library was added after this comparison: most of its magnets, ordered alloys and semimetals, every crystal of over 24 atoms, and those with Pr, Nd or a noble gas.", "properties": {"valence offset": {"bar": "missed, with a mean error in a change of 0.92 eV, against a bar of 0.35 and 1.76 for predicting no change", "least_change_taken_as_resolved": "0.95 eV"}, "conduction offset": {"bar": "missed, with a mean error in a change of 0.70 eV, against a bar of 0.35 and 1.42 for predicting no change", "least_change_taken_as_resolved": "0.95 eV"}}}, "known_limit": "Our DFT code often warns that a k-mesh, which is shifted off Γ, lacks the crystal's symmetry. For 107 bulk crystals with that warning, the HSE06 gaps were within 0.1 eV of VASP's. Its effect on the slabs is untested.", "warnings": ["GeSb₂Te₄ is a small ordered cell, which stands for a crystal whose mixed atoms are usually disordered. Its gap and band edges may differ from a random one's by a few tenths of an eV.", "Nothing tests how far the two crystals would react in time, or whether this interface could be grown. Other faces, endings or oxygen contents can give very different values."], "caution": "Some of these results are doubtful; see the notes after them.", "substrate": {"formula": "CaZnF4", "space_group": "I4_1/a", "lattice_lengths_A": [5.239, 5.239, 10.921], "face": "(001)", "cells_in_the_ending": 1, "outer_planes_before_relaxing": "F₂, CaZn at 1.0 Å, F₂ at 2.0 Å, F₂ at 2.7 Å", "on_the_relaxed_bare_face": "each element's outermost atom lies at a depth of 0.0 Å for F, 0.8 Å for Zn and 1.0 Å for Ca", "hse06_gap_eV": 7.82, "r2scan_rvv10_gap_without_spin_orbit_coupling_eV": 6.02, "spin_orbit_coupling_included": true, "bare_ionisation_energy_eV": 10.41, "bare_electron_affinity_eV": 2.58}, "film": {"formula": "GeSb2Te4", "space_group": "R-3m", "lattice_lengths_A": [4.26, 4.26, 41.25], "face": "(0001)", "cells_in_the_ending": 1, "outer_planes_before_relaxing": "Te, Sb at 1.7 Å", "on_the_relaxed_bare_face": "each element's outermost atom lies at a depth of 0.0 Å for Te, 1.7 Å for Sb and 5.3 Å for Ge", "note": "The lattice lengths are the unstrained crystal's, and the bare levels the strained film's.", "hse06_gap_eV": 0.12, "r2scan_rvv10_gap_without_spin_orbit_coupling_eV": 0.31, "spin_orbit_coupling_included": true, "bare_ionisation_energy_eV": 4.67, "bare_electron_affinity_eV": 4.54}, "fit": "5 cells of GeSb₂Te₄(0001) on 3 of CaZnF₄(001), with [10-10] along [110], in 82.4 Å² and 196 atoms; the film is strained by +4.4% and +0.4% in the plane and −2.6% along its normal", "values": {"valence_offset_eV": 5.68, "conduction_offset_eV": -2.02, "work_of_separation_J_per_m2": 0.26, "shortest_distance_across_A": 3.15, "interface_dipole_eV": -0.06, "alignment": "straddling (type I), with the lower conduction edge in GeSb₂Te₄ and the higher valence edge in GeSb₂Te₄"}, "standard_errors": {}, "definitions": {"valence_offset_eV": "The film's valence edge less the substrate's.", "conduction_offset_eV": "The film's conduction edge less the substrate's.", "work_of_separation_J_per_m2": "The energy to part the interface into two relaxed slabs, with the film still strained.", "shortest_distance_across_A": "The shortest distance between an atom of the substrate and one of the film.", "interface_dipole_eV": "How far joining raises the film's levels against the substrate's, from where a common vacuum level puts them."}, "search": ["the learned potential PET-MAD, with D3's dispersion, relaxed 32 placings, and has a work of separation of 0.30 J/m² for this one", "CaZnF₄ ends, before relaxing and in one cell of its face, in F₂, CaZn at 1.0 Å, F₂ at 2.0 Å, F₂ at 2.7 Å", "GeSb₂Te₄ ends, before relaxing and in one cell of its face, in Te, Sb at 1.7 Å"], "other_endings": [], "bonding": "shortest distance across 3.15 Å (Te–F, the film's atom first); contacts within 1.17 times their covalent radii and 0.7 Å of both atoms' shortest: none", "structure": {"cell_A": [[5.239, 5.239, 0.0], [-10.479, 5.239, 0.0], [0.0, 0.0, 60.48]], "symbols": "F F Ca Zn F F F F Ca Zn F F F F Ca Zn F F F F Ca Zn F F F F Ca Zn F F F F Ca Zn F F F F Ca Zn F F F F Ca Zn F F F F Ca Zn F F F F Ca Zn F F F F Ca Zn F F F F Ca Zn F F F F Ca Zn F F F F Ca Zn F F F F Ca Zn F F F F Ca Zn F F F F Ca Zn F F F F Ca Zn F F F F Ca Zn F F F F Ca Zn F F F F Ca Zn F F Te Sb Te Ge Te Sb Te Te Sb Te Ge Te Sb Te Te Sb Te Ge Te Sb Te Te Sb Te Ge Te Sb Te Te Sb Te Ge Te Sb Te Te Sb Te Ge Te Sb Te Te Sb Te Ge Te Sb Te Te Sb Te Ge Te Sb Te Te Sb Te Ge Te Sb Te Te Sb Te Ge Te Sb Te", "substrate_atoms": 126, "positions_from_the_learned_potential_A": [[-6.35, 3.94, 7.87], [-4.13, 6.54, 7.87], [-2.62, 7.86, 8.88], [-5.24, 5.24, 8.68], [-1.36, 6.18, 9.72], [-3.89, 9.54, 9.72], [-3.85, 6.95, 10.63], [-6.63, 3.54, 10.63], [-2.62, 5.24, 11.53], [-5.24, 7.86, 11.59], [-4.29, 9.24, 12.54], [-0.95, 6.48, 12.54], [-3.57, 6.51, 13.31], [-6.9, 3.97, 13.31], [-5.24, 5.24, 14.31], [-2.62, 7.86, 14.31], [-3.97, 8.81, 15.3], [-1.27, 6.9, 15.3], [-6.51, 4.28, 16.04], [-3.97, 6.19, 16.04], [-5.24, 7.86, 17.04], [-2.62, 5.24, 17.04], [-1.66, 6.59, 18.03], [-3.57, 9.13, 18.03], [-6.19, 3.89, 18.77], [-4.28, 6.59, 18.77], [-2.62, 7.86, 19.77], [-5.24, 5.24, 19.77], [-1.35, 6.19, 20.76], [-3.89, 9.52, 20.76], [-3.86, 6.9, 21.53], [-6.63, 3.58, 21.55], [-2.62, 5.24, 22.51], [-5.24, 7.85, 22.44], [-4.32, 9.21, 23.47], [-0.92, 6.49, 23.46], [-3.57, 6.5, 24.32], [-6.91, 3.98, 24.39], [-5.23, 5.26, 25.16], [-2.63, 7.84, 25.33], [-3.9, 8.95, 26.22], [-1.39, 6.67, 26.2], [-6.35, 9.18, 7.87], [1.11, 1.3, 7.87], [2.62, 2.62, 8.88], [-0.0, 0.0, 8.68], [-6.59, 6.18, 9.72], [1.35, 4.3, 9.72], [1.39, 1.71, 10.63], [-6.63, 8.78, 10.63], [-7.86, 5.24, 11.53], [-0.0, 2.62, 11.59], [0.95, 4.0, 12.54], [-6.19, 6.48, 12.54], [-8.81, 6.51, 13.31], [3.57, 3.97, 13.31], [0.0, 0.0, 14.31], [2.62, 2.62, 14.31], [1.27, 3.57, 15.3], [-6.51, 6.9, 15.3], [3.97, 4.28, 16.04], [-9.21, 6.19, 16.04], [0.0, 2.62, 17.04], [-7.86, 5.24, 17.04], [-6.9, 6.59, 18.03], [1.66, 3.89, 18.03], [-6.19, 9.13, 18.77], [0.95, 1.35, 18.77], [2.62, 2.62, 19.77], [0.0, 0.0, 19.77], [-6.59, 6.19, 20.76], [1.35, 4.28, 20.76], [1.38, 1.66, 21.54], [-6.63, 8.82, 21.56], [-7.86, 5.24, 22.52], [-0.01, 2.61, 22.44], [0.94, 3.96, 23.46], [-6.17, 6.5, 23.46], [-8.77, 6.46, 24.39], [3.54, 4.01, 24.41], [-5.23, 10.47, 25.18], [2.6, 2.62, 25.37], [1.23, 3.64, 26.22], [-6.52, 6.82, 26.22], [-1.11, 3.94, 7.87], [1.11, 6.54, 7.87], [-2.62, 2.62, 8.88], [-0.0, 5.24, 8.68], [-1.36, 0.94, 9.72], [-3.89, 4.3, 9.72], [1.39, 6.95, 10.63], [-1.39, 3.54, 10.63], [2.62, 5.24, 11.53], [-5.24, 2.62, 11.59], [-4.29, 4.0, 12.54], [-0.95, 1.24, 12.54], [1.66, 6.51, 13.31], [-1.66, 3.97, 13.31], [0.0, 5.24, 14.31], [-2.62, 2.62, 14.31], [-3.97, 3.57, 15.3], [-1.27, 1.66, 15.3], [-1.27, 4.28, 16.04], [1.27, 6.19, 16.04], [-5.24, 2.62, 17.04], [2.62, 5.24, 17.04], [-1.66, 1.35, 18.03], [-3.57, 3.89, 18.03], [-0.95, 3.89, 18.77], [0.95, 6.59, 18.77], [-2.62, 2.62, 19.77], [0.0, 5.24, 19.77], [-1.35, 0.95, 20.76], [-3.89, 4.28, 20.76], [1.39, 6.9, 21.56], [-1.38, 3.58, 21.53], [2.62, 5.24, 22.53], [-0.0, 7.86, 22.45], [-4.32, 3.98, 23.46], [-0.91, 1.25, 23.47], [1.68, 6.47, 24.4], [-1.68, 3.96, 24.33], [-0.02, 5.21, 25.15], [-2.6, 2.61, 25.35], [-3.9, 3.74, 26.19], [-1.3, 1.52, 26.22], [1.03, 2.94, 52.61], [-1.4, 3.67, 50.96], [-0.67, 1.24, 48.99], [1.1, 3.02, 47.36], [-1.33, 3.72, 45.7], [0.42, 5.48, 43.74], [1.13, 3.04, 42.09], [-1.36, 3.69, 39.25], [-0.66, 1.26, 37.6], [1.1, 3.01, 35.64], [-1.34, 3.72, 33.98], [0.47, 5.52, 32.38], [1.18, 3.09, 30.35], [-1.26, 3.84, 28.73], [-2.11, 6.08, 52.61], [-4.54, 6.81, 50.96], [-3.81, 4.38, 48.99], [-2.04, 6.17, 47.36], [-4.48, 6.86, 45.7], [-2.72, 8.63, 43.74], [-2.01, 6.19, 42.09], [-4.5, 6.83, 39.25], [-3.8, 4.4, 37.6], [-2.04, 6.15, 35.64], [-4.49, 6.87, 33.98], [-2.71, 8.65, 32.39], [-1.98, 6.23, 30.37], [-4.35, 6.89, 28.74], [-3.16, 1.89, 52.61], [-0.35, 7.86, 50.96], [0.38, 5.43, 48.99], [-3.09, 1.98, 47.36], [-0.29, 7.91, 45.7], [-3.77, 4.44, 43.74], [-3.06, 2.0, 42.09], [-0.31, 7.88, 39.25], [0.39, 5.45, 37.6], [-3.09, 1.96, 35.64], [-0.3, 7.91, 33.98], [-3.78, 4.44, 32.37], [-3.03, 2.05, 30.4], [-5.46, 2.75, 28.79], [-5.26, 9.22, 52.61], [2.8, 4.71, 50.96], [-6.96, 7.53, 48.99], [-5.19, 9.31, 47.36], [2.86, 4.77, 45.7], [-0.63, 1.29, 43.74], [-5.16, 9.33, 42.09], [2.83, 4.73, 39.25], [-6.95, 7.54, 37.6], [-5.18, 9.3, 35.64], [2.85, 4.77, 33.98], [-0.6, 1.27, 32.36], [-5.12, 9.41, 30.37], [2.95, 4.83, 28.74], [-6.3, 5.03, 52.61], [-8.73, 5.76, 50.96], [-2.77, 8.57, 48.99], [-6.23, 5.12, 47.36], [-8.67, 5.82, 45.7], [-6.92, 7.58, 43.74], [-6.2, 5.14, 42.09], [-8.69, 5.78, 39.25], [-2.75, 8.59, 37.6], [-6.23, 5.11, 35.64], [-8.68, 5.82, 33.98], [-6.9, 7.59, 32.38], [-6.13, 5.17, 30.4], [-8.63, 5.94, 28.73]], "relaxed_positions_A": [[-6.35, 3.94, 7.87], [-4.13, 6.54, 7.87], [-2.62, 7.86, 8.88], [-5.24, 5.24, 8.68], [-1.36, 6.18, 9.72], [-3.89, 9.54, 9.72], [-3.85, 6.95, 10.63], [-6.63, 3.54, 10.63], [-2.62, 5.24, 11.53], [-5.24, 7.86, 11.59], [-4.29, 9.24, 12.54], [-0.95, 6.48, 12.54], [-3.57, 6.51, 13.31], [-6.9, 3.97, 13.31], [-5.24, 5.24, 14.31], [-2.62, 7.86, 14.31], [-3.97, 8.81, 15.3], [-1.27, 6.9, 15.3], [-6.51, 4.28, 16.04], [-3.97, 6.19, 16.04], [-5.24, 7.86, 17.04], [-2.62, 5.24, 17.04], [-1.66, 6.59, 18.03], [-3.57, 9.13, 18.03], [-6.19, 3.89, 18.77], [-4.28, 6.59, 18.77], [-2.62, 7.86, 19.77], [-5.24, 5.24, 19.77], [-1.35, 6.19, 20.76], [-3.89, 9.52, 20.76], [-3.87, 6.9, 21.51], [-6.62, 3.57, 21.53], [-2.62, 5.24, 22.51], [-5.23, 7.85, 22.47], [-4.33, 9.24, 23.44], [-0.92, 6.48, 23.44], [-3.59, 6.52, 24.28], [-6.9, 3.98, 24.37], [-5.23, 5.26, 25.17], [-2.64, 7.84, 25.34], [-3.93, 8.96, 26.17], [-1.42, 6.64, 26.14], [-6.35, 9.18, 7.87], [1.11, 1.3, 7.87], [2.62, 2.62, 8.88], [-0.0, 0.0, 8.68], [-6.59, 6.18, 9.72], [1.35, 4.3, 9.72], [1.39, 1.71, 10.63], [-6.63, 8.78, 10.63], [-7.86, 5.24, 11.53], [-0.0, 2.62, 11.59], [0.95, 4.0, 12.54], [-6.19, 6.48, 12.54], [-8.81, 6.51, 13.31], [3.57, 3.97, 13.31], [0.0, 0.0, 14.31], [2.62, 2.62, 14.31], [1.27, 3.57, 15.3], [-6.51, 6.9, 15.3], [3.97, 4.28, 16.04], [-9.21, 6.19, 16.04], [0.0, 2.62, 17.04], [-7.86, 5.24, 17.04], [-6.9, 6.59, 18.03], [1.66, 3.89, 18.03], [-6.19, 9.13, 18.77], [0.95, 1.35, 18.77], [2.62, 2.62, 19.77], [0.0, 0.0, 19.77], [-6.59, 6.19, 20.76], [1.35, 4.28, 20.76], [1.37, 1.66, 21.53], [-6.62, 8.81, 21.54], [-7.86, 5.24, 22.53], [-0.01, 2.62, 22.46], [0.93, 3.99, 23.43], [-6.17, 6.48, 23.44], [-8.8, 6.48, 24.34], [3.54, 4.0, 24.38], [-5.24, 10.48, 25.19], [2.6, 2.61, 25.37], [1.22, 3.63, 26.16], [-6.52, 6.8, 26.17], [-1.11, 3.94, 7.87], [1.11, 6.54, 7.87], [-2.62, 2.62, 8.88], [-0.0, 5.24, 8.68], [-1.36, 0.94, 9.72], [-3.89, 4.3, 9.72], [1.39, 6.95, 10.63], [-1.39, 3.54, 10.63], [2.62, 5.24, 11.53], [-5.24, 2.62, 11.59], [-4.29, 4.0, 12.54], [-0.95, 1.24, 12.54], [1.66, 6.51, 13.31], [-1.66, 3.97, 13.31], [0.0, 5.24, 14.31], [-2.62, 2.62, 14.31], [-3.97, 3.57, 15.3], [-1.27, 1.66, 15.3], [-1.27, 4.28, 16.04], [1.27, 6.19, 16.04], [-5.24, 2.62, 17.04], [2.62, 5.24, 17.04], [-1.66, 1.35, 18.03], [-3.57, 3.89, 18.03], [-0.95, 3.89, 18.77], [0.95, 6.59, 18.77], [-2.62, 2.62, 19.77], [0.0, 5.24, 19.77], [-1.35, 0.95, 20.76], [-3.89, 4.28, 20.76], [1.38, 6.91, 21.54], [-1.37, 3.58, 21.51], [2.62, 5.24, 22.54], [-0.0, 7.86, 22.47], [-4.33, 4.0, 23.44], [-0.92, 1.24, 23.44], [1.67, 6.48, 24.39], [-1.67, 3.95, 24.28], [-0.02, 5.2, 25.17], [-2.6, 2.62, 25.35], [-3.87, 3.78, 26.15], [-1.28, 1.55, 26.17], [1.03, 2.94, 52.56], [-1.4, 3.67, 50.91], [-0.67, 1.25, 48.94], [1.1, 3.03, 47.32], [-1.33, 3.73, 45.65], [0.42, 5.49, 43.69], [1.13, 3.05, 42.04], [-1.36, 3.69, 39.2], [-0.66, 1.26, 37.55], [1.11, 3.02, 35.59], [-1.34, 3.73, 33.93], [0.47, 5.51, 32.3], [1.19, 3.1, 30.27], [-1.25, 3.86, 28.65], [-2.11, 6.09, 52.56], [-4.54, 6.82, 50.91], [-3.81, 4.39, 48.94], [-2.04, 6.18, 47.32], [-4.48, 6.87, 45.65], [-2.72, 8.63, 43.69], [-2.01, 6.19, 42.04], [-4.5, 6.84, 39.2], [-3.8, 4.41, 37.55], [-2.04, 6.16, 35.59], [-4.49, 6.87, 33.93], [-2.7, 8.66, 32.31], [-1.98, 6.24, 30.29], [-4.35, 6.9, 28.67], [-3.16, 1.9, 52.56], [-0.35, 7.86, 50.91], [0.38, 5.44, 48.94], [-3.09, 1.98, 47.32], [-0.28, 7.92, 45.65], [-3.77, 4.44, 43.69], [-3.06, 2.0, 42.04], [-0.31, 7.89, 39.2], [0.39, 5.46, 37.55], [-3.09, 1.97, 35.59], [-0.3, 7.92, 33.93], [-3.76, 4.44, 32.28], [-3.03, 2.06, 30.35], [-5.45, 2.77, 28.71], [-5.25, 9.23, 52.56], [2.8, 4.72, 50.91], [-6.96, 7.53, 48.94], [-5.19, 9.32, 47.32], [2.86, 4.78, 45.65], [-0.63, 1.3, 43.69], [-5.16, 9.34, 42.04], [2.83, 4.74, 39.2], [-6.95, 7.55, 37.55], [-5.18, 9.31, 35.59], [2.85, 4.78, 33.93], [-0.59, 1.3, 32.27], [-5.12, 9.42, 30.32], [2.97, 4.85, 28.66], [-6.3, 5.04, 52.56], [-8.73, 5.77, 50.91], [-2.76, 8.58, 48.94], [-6.23, 5.13, 47.32], [-8.67, 5.82, 45.65], [-6.92, 7.59, 43.69], [-6.2, 5.15, 42.04], [-8.69, 5.79, 39.2], [-2.75, 8.6, 37.55], [-6.23, 5.11, 35.59], [-8.68, 5.83, 33.93], [-6.89, 7.61, 32.29], [-6.13, 5.19, 30.35], [-8.6, 5.93, 28.65]], "largest_force_eV_per_A": 0.054}, "notes_on_the_results": {"warnings": ["Spin–orbit coupling may close or invert GeSb₂Te₄'s gap, so its edges may be out by a few tenths of an eV.", "The comparison with measurements had no search of the whole zone, and took every spin–orbit shift from r²SCAN, so it doesn't test how the edges of GeSb₂Te₄ are found here."]}, "run_times": ["structure search with the learned potential PET-MAD and D3 (196 atoms): 329 s on 16 vCPUs (AMD EPYC).", "r²SCAN+rVV10 potentials and edges of a bulk crystal in our DFT code, 2 runs (7 to 12 atoms): 9 to 18 s each on 16 vCPUs (AMD EPYC, Intel Xeon).", "HSE06 band edges of a bulk crystal in our DFT code, 2 runs (7 to 12 atoms): 11 to 31 s each on 16 vCPUs (AMD EPYC).", "r²SCAN+rVV10 relaxation of a slab in our DFT code, 3 runs (70 to 196 atoms): 31 to 723 s each on 16 vCPUs (AMD EPYC).", "r²SCAN+rVV10 single point of a slab in our DFT code, 3 runs (70 to 196 atoms): 39 to 509 s each on 16 vCPUs (AMD EPYC).", "HSE06 band edges of CaZnF₄, at listed points and over the zone, in our DFT code (12 atoms): 20 s on 16 vCPUs (AMD EPYC).", "HSE06 band edges of GeSb₂Te₄, at listed points and over the zone, in our DFT code (7 atoms): 35 s on 16 vCPUs (Intel Xeon).", "HSE06 band edges of GeSb₂Te₄ over the zone, without and with spin–orbit coupling, each started from r²SCAN, in our DFT code (7 atoms): 131 s on 16 vCPUs (Intel Xeon)."]}